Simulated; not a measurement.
{"property": "binding of a point defect to a dislocation", "host": "Ru", "host_structure": "hcp", "dislocation": "basal ⟨a⟩ edge dislocation", "burgers_vector": "1/3⟨11-20⟩, 2.69 Å long", "line": "⟨1-100⟩", "glide_plane": "(0001)", "defect": "Sb in place of Ru", "series": ["Substitutes for Ru, and its vacancy, at the basal ⟨a⟩ edge dislocation in Ru, by defect", "Sb in place of Ru at the dislocations of Ru, by dislocation", "Substitutional Sb at the basal ⟨a⟩ edge dislocation in hcp elements, by host"], "definition": "The defect's energy in the perfect crystal less that at its best place found at the core, each over the same cell without it, so that a positive value means attraction. The defect is defined by the atoms added and removed, and may take any shape.", "cell": "A periodic cell of 744 atoms, 9.3 Å long along the line, has two straight dislocations of opposite sign. Each lies 23 Å from the nearest other, and the cell was strained to cancel its mean normal stresses across the line, which leaves shear stresses of up to 1.7 GPa. Like dislocations repeat every 42 Å on a glide plane, which makes a split or spread core narrower than a lone one. One dislocation takes the defect.", "method": "Plane-wave PAW DFT in our DFT code, at 0 K, with no vibrations or spin–orbit coupling. Every run has a cutoff of 330 eV (the middle of its fade, and below the program's default for many elements), with our DFT code's larger frozen core for Ru, and Gaussian smearing of 0.25 eV. PBEsol relaxed the structures, at its own lattice. The values in r²SCAN and RPBE are single points on those, scaled to each one's own volume. Each supercell's energy follows our DFT code's search for lower electronic states, magnetic ones included. The reference is a perfect supercell of 256 atoms with the same length along the line. Forces are under 0.02 eV/Å, with the atoms over 11 Å across the line from the defect held, on a 1×1×2 k-mesh that is shifted by a quarter step. Half-shifted meshes of 2×2×6 and 3×3×7 in the two cells, run from the same moments with no new search, change PBEsol's binding by -0.01 eV, which is added to each method's value. They also decide between places within 0.08 eV.", "search": "At the core the learned potential PET-MAD made 47 relaxations, from unlike sites and from random leaps. DFT relaxed 6 structures: the lowest of those and some sites picked for their strain or bonding. The perfect crystal was searched likewise, with 1 in DFT.", "known_errors": "This kind of calculation narrowly missed its check against measurements. r²SCAN gave 9 of 13 bindings within a factor of 1.5 (median error 18%), while H in Al, N in Fe, O in Ta and Ag in Al were 36 to 70% too weak. Differences between like cases had 13 of 16 signs right, but a median error of 53%, where 50% was allowed. That covers only the hosts Al, Fe, Ni, Cu, Ag, Ta and W. In a test with embedded-atom potentials, this cell bound a vacancy 35% more strongly in Mg and 9% more strongly in Zr than a cell over twice as wide. In 5 DFT repeats, a line at least half as long again changed the binding by 0.015 eV (3%) on average. In 11 random cases, a search twice as wide and from another seed changed none by over 0.03 eV (3%). On nine bindings in Al, Cu, Mo and W, eight of them in smaller cells, r²SCAN in VASP differed by 0.012 eV (2%) on average, and by at most 0.035 eV (9%). On 27 in Al, Nb and Ta it differed by 0.029 eV (4%) on average, and most for Fe, whose moments differed too: by 0.12 eV (14%) in Ta, and by 0.23 eV in Nb, where our DFT code found no binding. In 58 tests of r²SCAN, PBEsol and RPBE on small cells, these settings gave forces within 0.5% of those at 600 eV with the default cores.", "binding_energy_eV": {"PBEsol": 2.08, "r²SCAN": 2.12, "RPBE": 1.98}, "agreement": "All find attraction. They span 0.14 eV, or 7% of their mean size.", "by_place": {"about": "PBEsol's binding at each unlike place that it relaxed, on the relaxations' mesh, plus the finer meshes' change of the best place's binding. So the other rows can be 0.1 eV off.", "columns": ["x from the core's middle (Å)", "y", "the clean site's volume (% over the crystal's)", "nearest atoms", "binding (eV)"], "rows": [[0.3, 1.8, 8.9, "10 Ru at 2.56–3.07 Å", 2.08], [-1.2, 1.8, 11.2, "10 Ru at 2.56–3.05 Å", 1.93], [3.2, 1.8, 12.0, "12 Ru at 2.61–3.20 Å", 1.48], [-3.5, -0.3, -2.5, "11 Ru at 2.55–2.80 Å", 0.53], [8.3, -10.9, -0.2, "12 Ru at 2.70–2.75 Å", 0.0, "between the dislocations"], [-2.3, -2.6, -5.0, "12 Ru at 2.57–2.88 Å", -0.42]]}, "structures_in_PBEsol": {"about": "Of the main states. Atoms are given in Å from the guest, with z along the line, and at the core y normal to (0001). The crystal's nearest neighbours are 2.66 Å apart. A Löwdin charge depends on its basis, and suits only a comparison of the two places.", "clean_core": {"atoms_unlike_the_crystal's_by_common_neighbour_analysis_in_4.66_ang_of_line": {"fcc": 4, "other": 10}}, "at_the_core": {"ang_from_the_core's_middle": 1.8, "side": "away from the extra half-plane (stretched)", "clean_site's_Voronoi_volume_percent_over_the_crystal's": 8.9, "nearest_atoms": "10 Ru at 2.56–3.07 Å", "ang_off_its_site": 0.18, "host_atoms_that_moved_over_0.3_bonds": 0, "Lowdin_charge_e": 0.03, "moment_added_to_the_cell_muB": 0.0, "atoms": ["Sb 0.00 0.00 0.00", "Ru -0.04 -2.31 -1.11", "Ru 0.01 2.02 1.58", "Ru -1.56 2.04 -0.88", "Ru 1.58 2.05 -0.87", "Ru 1.21 -2.34 1.27", "Ru -1.26 -2.36 1.28", "Ru 1.89 -0.08 2.29", "Ru -1.88 -0.10 2.32", "Ru -1.87 -0.11 -2.43", "Ru 1.87 -0.08 -2.43", "Ru -3.27 -0.02 -0.10", "Ru 3.29 -0.02 -0.10", "Ru 2.45 -2.27 -1.04", "Ru -2.51 -2.29 -1.03", "Ru 0.01 1.96 -3.13", "Ru -2.96 2.07 1.46", "Ru 2.98 2.09 1.45"]}, "in_the_perfect_crystal": {"nearest_atoms": "12 Ru at 2.70–2.75 Å", "ang_off_its_site": 0.0, "host_atoms_that_moved_over_0.3_bonds": 0, "Lowdin_charge_e": 0.13, "moment_added_to_the_cell_muB": 0.0, "atoms": ["Sb 0.00 0.00 0.00", "Ru 0.00 2.19 1.58", "Ru 0.00 -2.19 1.58", "Ru 1.37 -2.19 -0.80", "Ru -1.37 2.19 -0.80", "Ru 1.37 2.19 -0.80", "Ru -1.37 -2.19 -0.80", "Ru 1.37 0.00 -2.38", "Ru -1.39 0.00 2.37", "Ru -1.37 0.00 -2.39", "Ru 1.39 0.00 2.37", "Ru -2.75 0.00 0.01", "Ru 2.75 0.00 0.01", "Ru 2.69 2.13 1.55", "Ru 2.69 -2.13 1.55", "Ru -2.70 2.13 1.55", "Ru -2.70 -2.13 1.55", "Ru 0.00 2.13 -3.11", "Ru 0.00 -2.13 -3.11"]}}, "run_times": ["PBEsol relaxation of the host alone in the dipole's cell, with a search for lower electronic states, in our DFT code (744 atoms): 293 s on one H200.", "a search of a defect's sites and shapes, with the learned potential PET-MAD, 2 runs (256 to 744 atoms): 101 to 282 s each on 16 vCPUs (Intel Xeon).", "PBEsol relaxation of the defect in the dipole's cell, with a search for lower electronic states, in our DFT code, 6 runs (744 atoms): 212 to 227 s each on one H100.", "PBEsol single point of the host alone in the dipole's cell, on a finer mesh, in our DFT code, 2 runs (744 atoms): 91 to 172 s each on one H200.", "PBEsol single point of the defect in the dipole's cell, on a finer mesh, in our DFT code, which lacked memory, which ended unfinished: 785 s on 32 vCPUs (AMD EPYC).", "PBEsol single point of the defect in the dipole's cell, on a finer mesh, in our DFT code (744 atoms): 166 s on one H100.", "r²SCAN single point of the defect in the dipole's cell, with a search for lower electronic states, in our DFT code (744 atoms): 375 s on one H100.", "r²SCAN single point of the host alone in the dipole's cell, with a search for lower electronic states, in our DFT code (744 atoms): 313 s on one H200.", "RPBE single point of the defect in the dipole's cell, with a search for lower electronic states, in our DFT code (744 atoms): 209 s on one H100.", "RPBE single point of the host alone in the dipole's cell, with a search for lower electronic states, in our DFT code (744 atoms): 185 s on one H200.", "PBEsol relaxation of the host alone in the perfect supercell, with a search for lower electronic states, in our DFT code (256 atoms): 671 s on 16 vCPUs (AMD EPYC).", "PBEsol relaxation of the defect in the perfect supercell, with a search for lower electronic states, in our DFT code (256 atoms): 27 s on one H100.", "PBEsol single point of the host alone in the perfect supercell, on a finer mesh, in our DFT code (256 atoms): 28 s on one H200.", "PBEsol single point of the defect in the perfect supercell, on a finer mesh, in our DFT code (256 atoms): 29 s on one H100.", "r²SCAN single point of the defect in the perfect supercell, with a search for lower electronic states, in our DFT code (256 atoms): 37 s on one H100.", "r²SCAN single point of the host alone in the perfect supercell, with a search for lower electronic states, in our DFT code (256 atoms): 1,040 s on 16 vCPUs (AMD EPYC).", "RPBE single point of the defect in the perfect supercell, with a search for lower electronic states, in our DFT code (256 atoms): 23 s on one H100.", "RPBE single point of the host alone in the perfect supercell, with a search for lower electronic states, in our DFT code (256 atoms): 582 s on 16 vCPUs (AMD EPYC)."]}